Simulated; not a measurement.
{"series": "Adsorption of GeH4 on metals with adsorbed O", "what_changes": "the metal, with its usual cover of O", "about": "These values are gathered from the members' own records, and the series may have further members that aren't given here. A pair of members is compared in the methods that have both. The methods disagree on it if two put it in opposite orders, each by more than any stated margin, and it's otherwise too close to tell if one is within that margin. Signs are counted likewise. A percentage is null where the mean size is within the margin. Agreement between methods doesn't show that they're right.", "quantities": [{"quantity": "adsorption energy, in eV", "methods_and_checks": ["Plane-wave PAW DFT, with one adsorbate in a periodic slab's cell. A learned potential proposed the poses, r²SCAN+rVV10 relaxed the best, and the other functionals took its lowest structure, which they relaxed again on metals and left as it was elsewhere, so another form may be lower in them. Each value is for the lowest structure found in which the adsorbate stays whole, counted from the clean slab and the free adsorbate, and is negative for binding. A member that reacted in every start, or in effect in its lowest structure, is missing. Reactions weren't searched for and no barrier was calculated, so a member with no remark on a lower product may be only metastable too. Members can also differ in their cell, as each one's coverage shows, and unlike surfaces in their slab's thickness and in how fully they're ended."], "members": [{"member": "Mo(110), with half a layer of O in threefold hollows (2×1)", "note": "0.9 per nm²; H bonded to the surface's Mo at 1.98 Å; the search also met a lower product of a reaction, at -1.47 eV in r²SCAN+rVV10; its class is unchecked against measurements", "r²SCAN+rVV10": -0.48, "rev-vdW-DF2": -0.41, "vdW-DF2": -0.27, "RPBE": -0.02}, {"member": "Ir(111), with a quarter layer of O in fcc hollows (2×2)", "note": "1.0 per nm²; no bond to the surface; the search also met a lower product of a reaction, at -2.55 eV in r²SCAN+rVV10; its class is unchecked against measurements", "r²SCAN+rVV10": -0.32, "rev-vdW-DF2": -0.24, "vdW-DF2": -0.22}], "agreement": {"margin": 0.05, "all methods": {"on_each_member's_sign": {"agree": 1, "disagree": 0, "too_close_to_tell": 1}, "on_each_pair's_order": {"agree": 0, "disagree": 0, "too_close_to_tell": 1}}, "rev-vdW-DF2 against r²SCAN+rVV10": {"on_each_member's_sign": {"agree": 2, "disagree": 0}, "on_each_pair's_order": {"agree": 1, "disagree": 0}, "mean_difference": 0.075, "mean_absolute_difference_as_percent_of_the_mean_size": 18.8, "mean_absolute_difference_in_changes_between_members_as_percent_of_their_mean_size": 6.3}, "vdW-DF2 against r²SCAN+rVV10": {"on_each_member's_sign": {"agree": 2, "disagree": 0}, "on_each_pair's_order": {"agree": 0, "disagree": 0, "too_close_to_tell": 1}, "mean_difference": 0.155, "mean_absolute_difference_as_percent_of_the_mean_size": 38.7, "mean_absolute_difference_in_changes_between_members_as_percent_of_their_mean_size": 68.7}}}]}